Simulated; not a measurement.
{"material": "Pnma CaH₂(001) on P-4m2 AlInAs₂(001) [zincblende (100)]", "family": "junctions of semiconductors and insulators", "design": {"substrate": "AlInAs2", "film": "CaH2", "fit": 1}, "method": "One abrupt interface between two stoichiometric slabs in vacuum, at 0 K, with the film strained to the substrate. Indices are on the axes of each space group's standard setting. Each crystal was relaxed beforehand in r²SCAN+rVV10 in VASP. The learned potential PET-MAD ranked its faces and endings, and with D3 chose the arrangement, and but for magnetic metals and some other magnets set the film's thinning and inner displacements and each slab's far face, which DFT holds as they are. r²SCAN+rVV10 in our DFT code (PAW, 480 eV, dipole correction) relaxed up to 6 Å on each side of the interface, and the same atoms of each slab alone, for up to three pairs of endings. The values are those of the pair with the highest work of separation less the cost of its two cuts, which is the potential's less what the bare slabs gain in DFT. A further search with PET-MAD and D3 then tried AlInAs₂(001) with endings that keep alternate atoms of a plane, as on a chessboard. Its best pair of endings was relaxed in the same way, with its next if that was within 0.5 J/m², unless the potential put them over 1.5 J/m² behind the first search's best. They're ranked against single points of the first search's leading pair on that build, whose relaxed bare film they use where they share it. In that ranking the cuts' costs are from the bare slabs' DFT energies, with the potential's allowance for one face of a slab having relaxed more than the other. Any lead of under 0.4 J/m² then counts as a tie. Band edges are those of the unstrained bulk crystals in HSE06, plus any spin–orbit shift, lined up by the atoms' potentials in each slab's middle, and followed to the interface along any field there. The spin–orbit shifts of AlInAs₂ are from r²SCAN in VASP.", "check_against_measurements": {"summary": "The valence offsets were compared with published measurements on 103 pairs, whatever face was measured, and the conduction offsets on 40, many of them derived from measured gaps. They were 0.91 and 0.93 eV off (root mean square). Half of the valence offsets were within 0.38 eV, but 19 missed by over 1 eV, and the worst by 3.9 eV. Sorted afterwards, those with a face that is said to be made neutral by a partly filled plane, or with a warning of a field, did no better than predicting no change, and those with a gap of over 6 eV were about 1.2 eV off. The work and the dipole are unchecked. About a fifth of the library was added after this comparison: most of its magnets, ordered alloys and semimetals, every crystal of over 24 atoms, and those with Pr, Nd or a noble gas.", "properties": {"valence offset": {"bar": "missed, with a mean error in a change of 0.92 eV, against a bar of 0.35 and 1.76 for predicting no change", "least_change_taken_as_resolved": "0.95 eV"}, "conduction offset": {"bar": "missed, with a mean error in a change of 0.70 eV, against a bar of 0.35 and 1.42 for predicting no change", "least_change_taken_as_resolved": "0.95 eV"}}}, "warnings": ["Under this face, AlInAs₂'s ordered cell has planes with unlike shares of In and Al, where a random alloy's are alike. So its bare levels and the values belong to this ordering and ending, and needn't be the alloy's.", "AlInAs₂ is a small ordered cell, which stands for a crystal whose mixed atoms are usually disordered. Its gap and band edges may differ from a random one's by a few tenths of an eV.", "Nothing tests how far the two crystals would react in time, or whether this interface could be grown. Other faces, endings or oxygen contents can give very different values."], "caution": "Some of these results are doubtful; see the notes after them.", "substrate": {"formula": "AlInAs2", "space_group": "P-4m2", "lattice_lengths_A": [4.14, 4.14, 5.898], "face": "(001)", "cells_in_the_ending": 2, "outer_planes_before_relaxing": "Al, As₂ at 1.3 Å, In₂ at 2.9 Å", "on_the_relaxed_bare_face": "each element's outermost atom lies at a depth of 0.0 Å for As, 0.0 Å for Al and 1.7 Å for In", "hse06_gap_eV": 1.4, "r2scan_rvv10_gap_without_spin_orbit_coupling_eV": 1.22, "spin_orbit_coupling_included": true, "bare_ionisation_energy_eV": 5.16, "bare_electron_affinity_eV": 3.76}, "film": {"formula": "CaH2", "space_group": "Pnma", "lattice_lengths_A": [5.885, 3.543, 6.763], "face": "(001)", "cells_in_the_ending": 1, "outer_planes_before_relaxing": "H, CaH at 0.6 Å, CaH at 1.8 Å, H at 2.4 Å", "on_the_relaxed_bare_face": "each element's outermost atom lies at a depth of 0.0 Å for H and 0.5 Å for Ca", "note": "The lattice lengths are the unstrained crystal's, and the bare levels the strained film's.", "hse06_gap_eV": 4.06, "r2scan_rvv10_gap_without_spin_orbit_coupling_eV": 3.54, "spin_orbit_coupling_included": false, "bare_ionisation_energy_eV": 5.18, "bare_electron_affinity_eV": 1.12}, "fit": "5 cells of CaH₂(001) on 6 of AlInAs₂(001), with [100] along [110], in 102.8 Å² and 276 atoms; the film is strained by −0.5% and −0.9% in the plane and +0.4% along its normal", "values": {"valence_offset_eV": -2.06, "conduction_offset_eV": 0.6, "work_of_separation_J_per_m2": 1.36, "shortest_distance_across_A": 1.71, "interface_dipole_eV": -2.04, "alignment": "straddling (type I), with the lower conduction edge in AlInAs₂ and the higher valence edge in AlInAs₂"}, "standard_errors": {"work_of_separation_J_per_m2": 0.12, "valence_offset_eV": 0.04, "conduction_offset_eV": 0.04, "interface_dipole_eV": 0.15, "shortest_distance_across_A": 0.13}, "definitions": {"valence_offset_eV": "The film's valence edge less the substrate's.", "conduction_offset_eV": "The film's conduction edge less the substrate's.", "work_of_separation_J_per_m2": "The energy to part the interface into two relaxed slabs, with the film still strained.", "shortest_distance_across_A": "The shortest distance between an atom of the substrate and one of the film.", "interface_dipole_eV": "How far joining raises the film's levels against the substrate's, from where a common vacuum level puts them.", "standard_errors": "Rough allowances for tied endings, a field in a slab, charge in r²SCAN's bands or a semimetal's gap on the k-mesh. They aren't statistical, and leave out the method's own error."}, "search": ["the learned potential PET-MAD, with D3's dispersion, relaxed 32 placings in its first search and 30 more in its further one, and has a work of separation of 1.42 J/m² for the reported placing", "AlInAs₂(001) is made neutral by a partly filled outer plane, and ends, before relaxing and in 2 cells of its face, in Al, As₂ at 1.3 Å, In₂ at 2.9 Å", "CaH₂ ends, before relaxing and in one cell of its face, in H, CaH at 0.6 Å, CaH at 1.8 Å, H at 2.4 Å", "AlInAs₂'s indices are on its ordered cell's axes, and its (001) is the (100) face of its parent zincblende"], "other_endings": ["in the same functional, on the earlier build, with AlInAs₂ ending in In, As₂ at 1.6 Å, Al₂ at 2.9 Å, which ranks 0.09 J/m² behind: valence offset −1.98 eV, conduction offset +0.68 eV, dipole −1.74 eV and work of separation 1.13 J/m², with a bare ionisation energy of 4.90 eV for AlInAs₂ and H–In nearest across (its joined cell's furthest atom, of H, moved 0.94 Å; less sure, for a rearranged bare slab)", "in the potential alone with AlInAs₂ ending in As, In₂ at 1.6 Å, from a further search, which ranks 0.79 J/m² behind there; it didn't go on to DFT", "in the potential alone with AlInAs₂ ending in As, Al₂ at 1.3 Å, As₂ at 2.7 Å, from a further search, which ranks 1.00 J/m² behind there; it didn't go on to DFT"], "bonding": "shortest distance across 1.71 Å (H–Al, the film's atom first); contacts within 1.17 times their covalent radii and 0.7 Å of both atoms' shortest: H–Al 5.8 per nm² at 1.71–1.76 Å, Ca–As 7.8 per nm² at 2.81–3.24 Å", "structure": {"cell_A": [[4.14, 4.14, 0.0], [-12.419, 12.419, 0.0], [0.0, 0.0, 56.0]], "symbols": "Al As As In In As As Al Al As As In In As As Al Al As As In In As As Al Al As As In In As As Al Al As As In In As As Al Al As As In In As As Al Al As As In In As As Al Al As As In In As As Al Al As As In In As As Al Al As As In In As As Al Al As As In In As As Al Al As As In In As As Al H Ca H H Ca H H Ca H H Ca H H Ca H H Ca H H Ca H H Ca H H Ca H H Ca H H Ca H H Ca H H Ca H H Ca H H Ca H H Ca H H Ca H H Ca H H Ca H H Ca H H Ca H H Ca H H Ca H H Ca H H Ca H H Ca H H Ca H H Ca H H Ca H H Ca H H Ca H H Ca H H Ca H H Ca H H Ca H H Ca H H Ca H H Ca H H Ca H H Ca H H Ca H H Ca H H Ca H H Ca H H Ca H H Ca H H Ca H H Ca H H Ca H H Ca H H Ca H H Ca H H Ca H H Ca H H Ca H H Ca H H Ca H H Ca H H Ca H H Ca H", "substrate_atoms": 96, "positions_from_the_learned_potential_A": [[-10.35, 14.49, 6.95], [2.07, 4.37, 6.93], [-2.07, 3.9, 6.93], [4.14, 4.14, 8.61], [-0.0, 4.14, 8.61], [0.0, 6.21, 10.23], [-0.0, 2.07, 10.23], [2.07, 2.07, 11.57], [-2.07, 2.07, 11.57], [2.07, 4.14, 12.92], [-2.07, 4.14, 12.92], [0.0, 0.0, 14.52], [-0.0, 4.14, 14.52], [0.0, 6.21, 16.12], [-0.0, 2.07, 16.12], [2.07, 2.07, 17.47], [-2.07, 2.07, 17.47], [2.07, 4.14, 18.82], [-2.07, 4.14, 18.82], [0.0, 0.0, 20.42], [-0.0, 4.14, 20.42], [0.0, 6.21, 22.02], [-0.0, 2.07, 22.02], [2.07, 2.07, 23.36], [-2.07, 2.07, 23.36], [2.07, 4.15, 24.76], [-2.04, 4.13, 24.68], [4.1, 4.16, 26.45], [-0.03, 4.16, 26.35], [-0.3, 6.27, 28.0], [-0.0, 2.17, 28.07], [-2.26, 2.5, 28.95], [-2.07, 6.21, 6.95], [-2.07, 8.51, 6.93], [-6.21, 8.04, 6.93], [-0.0, 8.28, 8.61], [-4.14, 8.28, 8.61], [-4.14, 10.35, 10.23], [-4.14, 6.21, 10.23], [-2.07, 6.21, 11.57], [-6.21, 6.21, 11.57], [-2.07, 8.28, 12.92], [-6.21, 8.28, 12.92], [-4.14, 4.14, 14.52], [-4.14, 8.28, 14.52], [-4.14, 10.35, 16.12], [-4.14, 6.21, 16.12], [-2.07, 6.21, 17.47], [-6.21, 6.21, 17.47], [-2.07, 8.28, 18.82], [-6.21, 8.28, 18.82], [-4.14, 4.14, 20.42], [-4.14, 8.28, 20.42], [-4.14, 10.35, 22.02], [-4.14, 6.21, 22.02], [-2.07, 6.21, 23.36], [-6.21, 6.21, 23.36], [-2.07, 8.27, 24.63], [-6.22, 8.28, 24.69], [-0.02, 8.2, 26.22], [-4.12, 8.3, 26.23], [-4.09, 10.27, 27.93], [-3.89, 6.16, 27.66], [-5.97, 6.14, 28.82], [-6.21, 10.35, 6.95], [-6.21, 12.65, 6.93], [-10.35, 12.18, 6.93], [-4.14, 12.42, 8.61], [-8.28, 12.42, 8.61], [-8.28, 14.49, 10.23], [-8.28, 10.35, 10.23], [-6.21, 10.35, 11.57], [-10.35, 10.35, 11.57], [-6.21, 12.42, 12.92], [-10.35, 12.42, 12.92], [-8.28, 8.28, 14.52], [-8.28, 12.42, 14.52], [-8.28, 14.49, 16.12], [-8.28, 10.35, 16.12], [-6.21, 10.35, 17.47], [-10.35, 10.35, 17.47], [-6.21, 12.42, 18.82], [-10.35, 12.42, 18.82], [-8.28, 8.28, 20.42], [-8.28, 12.42, 20.42], [-8.28, 14.49, 22.02], [-8.28, 10.35, 22.02], [-6.21, 10.35, 23.36], [-10.35, 10.35, 23.36], [-6.18, 12.42, 24.71], [-10.4, 12.43, 24.74], [-4.12, 12.38, 26.35], [-8.28, 12.42, 26.27], [-8.36, 14.41, 28.01], [-8.06, 10.37, 27.87], [-10.26, 10.45, 28.88], [2.13, 4.4, 49.07], [-12.31, 12.32, 48.6], [-10.73, 13.9, 48.61], [-0.65, 1.63, 47.45], [0.93, 3.21, 47.33], [-9.1, 15.53, 46.74], [-11.16, 13.47, 45.82], [2.98, 5.26, 45.37], [1.38, 3.66, 45.12], [-8.6, 16.03, 44.17], [-10.19, 14.45, 43.89], [-0.19, 2.08, 43.46], [1.88, 4.15, 42.45], [-12.26, 12.38, 42.03], [-10.67, 13.96, 41.75], [-0.68, 1.6, 40.77], [0.91, 3.18, 40.49], [-9.08, 15.56, 40.06], [-11.15, 13.49, 39.06], [2.98, 5.26, 38.63], [1.38, 3.67, 38.35], [-8.6, 16.03, 37.37], [-10.19, 14.45, 37.09], [-0.19, 2.08, 36.67], [1.88, 4.15, 35.66], [-12.26, 12.38, 35.24], [-10.68, 13.97, 34.97], [-0.67, 1.62, 34.05], [0.91, 3.16, 33.68], [-9.07, 15.52, 33.35], [-11.06, 13.37, 32.44], [3.07, 5.17, 31.99], [1.51, 3.77, 31.63], [-8.61, 16.0, 30.72], [-10.29, 14.41, 30.37], [0.06, 2.36, 30.89], [-0.36, 6.89, 49.07], [-2.37, 2.39, 48.6], [-0.8, 3.97, 48.61], [-3.13, 4.12, 47.45], [-1.56, 5.69, 47.33], [0.84, 5.6, 46.74], [-1.23, 3.53, 45.82], [0.5, 7.74, 45.37], [-1.11, 6.14, 45.12], [1.34, 6.1, 44.17], [-0.26, 4.51, 43.89], [-2.68, 4.56, 43.46], [-0.61, 6.63, 42.45], [-2.32, 2.44, 42.03], [-0.73, 4.03, 41.75], [-3.17, 4.08, 40.77], [-1.57, 5.67, 40.49], [0.85, 5.62, 40.06], [-1.22, 3.55, 39.06], [0.5, 7.74, 38.63], [-1.1, 6.15, 38.35], [1.34, 6.1, 37.37], [-0.26, 4.51, 37.09], [-2.68, 4.56, 36.67], [-0.61, 6.63, 35.66], [-2.32, 2.44, 35.24], [-0.72, 4.05, 34.94], [-3.18, 4.1, 33.97], [-1.56, 5.68, 33.67], [0.85, 5.7, 33.2], [-1.3, 3.73, 32.38], [0.58, 7.7, 31.85], [-1.05, 6.22, 31.41], [1.58, 5.93, 30.5], [-0.16, 4.39, 30.39], [-2.34, 4.0, 29.81], [-2.84, 9.37, 49.07], [-4.86, 4.87, 48.6], [-3.28, 6.45, 48.61], [-5.62, 6.6, 47.45], [-4.04, 8.17, 47.33], [-1.65, 8.08, 46.74], [-3.71, 6.02, 45.82], [-1.99, 10.23, 45.37], [-3.59, 8.63, 45.12], [-1.14, 8.58, 44.17], [-2.74, 7.0, 43.89], [-5.16, 7.05, 43.46], [-3.09, 9.11, 42.45], [-4.81, 4.92, 42.03], [-3.21, 6.51, 41.75], [-5.65, 6.57, 40.77], [-4.06, 8.15, 40.49], [-1.63, 8.1, 40.06], [-3.7, 6.03, 39.06], [-1.99, 10.22, 38.63], [-3.58, 8.64, 38.35], [-1.14, 8.58, 37.37], [-2.74, 7.0, 37.09], [-5.16, 7.05, 36.67], [-3.09, 9.11, 35.66], [-4.81, 4.92, 35.24], [-3.2, 6.51, 34.91], [-5.62, 6.54, 34.02], [-4.09, 8.17, 33.73], [-1.59, 8.11, 33.18], [-3.73, 5.86, 31.96], [-2.08, 10.23, 31.95], [-3.6, 8.52, 31.52], [-1.64, 9.03, 30.01], [-2.72, 6.99, 30.1], [-5.53, 7.24, 30.06], [-5.32, 11.85, 49.07], [-7.34, 7.36, 48.6], [-5.76, 8.94, 48.61], [-8.1, 9.08, 47.45], [-6.52, 10.66, 47.33], [-4.13, 10.57, 46.74], [-6.19, 8.5, 45.82], [-4.47, 12.71, 45.37], [-6.07, 11.11, 45.12], [-3.63, 11.07, 44.17], [-5.22, 9.48, 43.89], [-7.65, 9.53, 43.46], [-5.57, 11.6, 42.45], [-7.29, 7.41, 42.03], [-5.7, 9.0, 41.75], [-8.13, 9.05, 40.77], [-6.54, 10.64, 40.49], [-4.12, 10.59, 40.06], [-6.19, 8.52, 39.06], [-4.47, 12.71, 38.63], [-6.07, 11.12, 38.35], [-3.63, 11.07, 37.37], [-5.22, 9.48, 37.09], [-7.65, 9.53, 36.67], [-5.57, 11.6, 35.66], [-7.29, 7.41, 35.24], [-5.7, 9.0, 34.98], [-8.14, 9.05, 34.05], [-6.56, 10.63, 33.73], [-4.11, 10.53, 33.36], [-6.13, 8.47, 32.48], [-4.48, 12.72, 31.95], [-6.07, 11.29, 31.63], [-3.73, 11.01, 30.86], [-5.36, 9.54, 30.45], [-7.47, 9.75, 30.66], [-7.81, 14.34, 49.07], [-9.82, 9.84, 48.6], [-8.25, 11.42, 48.61], [-10.58, 11.57, 47.45], [-9.01, 13.14, 47.33], [-6.62, 13.05, 46.74], [-8.68, 10.99, 45.82], [-6.96, 15.19, 45.37], [-8.56, 13.59, 45.12], [-6.11, 13.55, 44.17], [-7.71, 11.96, 43.89], [-10.13, 12.01, 43.46], [-8.06, 14.08, 42.45], [-9.77, 9.89, 42.03], [-8.18, 11.48, 41.75], [-10.62, 11.53, 40.77], [-9.02, 13.12, 40.49], [-6.6, 13.07, 40.06], [-8.67, 11.0, 39.06], [-6.96, 15.19, 38.63], [-8.55, 13.6, 38.35], [-6.11, 13.55, 37.37], [-7.71, 11.96, 37.09], [-10.13, 12.01, 36.67], [-8.06, 14.08, 35.66], [-9.77, 9.89, 35.24], [-8.18, 11.48, 34.97], [-10.64, 11.51, 34.06], [-9.06, 13.09, 33.73], [-6.61, 13.11, 33.28], [-8.8, 11.04, 32.38], [-7.03, 15.16, 31.96], [-8.57, 13.55, 31.56], [-6.13, 13.58, 30.31], [-7.79, 11.85, 30.38], [-10.12, 11.82, 29.95]], "relaxed_positions_A": [[-10.35, 14.49, 6.95], [2.07, 4.37, 6.93], [-2.07, 3.9, 6.93], [4.14, 4.14, 8.61], [-0.0, 4.14, 8.61], [0.0, 6.21, 10.23], [-0.0, 2.07, 10.23], [2.07, 2.07, 11.57], [-2.07, 2.07, 11.57], [2.07, 4.14, 12.92], [-2.07, 4.14, 12.92], [0.0, 0.0, 14.52], [0.0, 4.14, 14.52], [0.0, 6.21, 16.12], [0.0, 2.07, 16.12], [2.07, 2.07, 17.47], [-2.07, 2.07, 17.47], [2.07, 4.14, 18.82], [-2.07, 4.14, 18.82], [0.0, 0.0, 20.42], [0.0, 4.14, 20.42], [0.0, 6.21, 22.02], [0.0, 2.07, 22.02], [2.07, 2.07, 23.36], [-2.07, 2.07, 23.36], [2.07, 4.15, 24.77], [-2.04, 4.12, 24.69], [4.11, 4.16, 26.45], [-0.02, 4.16, 26.36], [-0.32, 6.28, 28.0], [-0.0, 2.17, 28.09], [-2.27, 2.5, 28.92], [-2.07, 6.21, 6.95], [-2.07, 8.51, 6.93], [-6.21, 8.04, 6.93], [-0.0, 8.28, 8.61], [-4.14, 8.28, 8.61], [-4.14, 10.35, 10.23], [-4.14, 6.21, 10.23], [-2.07, 6.21, 11.57], [-6.21, 6.21, 11.57], [-2.07, 8.28, 12.92], [-6.21, 8.28, 12.92], [-4.14, 4.14, 14.52], [-4.14, 8.28, 14.52], [-4.14, 10.35, 16.12], [-4.14, 6.21, 16.12], [-2.07, 6.21, 17.47], [-6.21, 6.21, 17.47], [-2.07, 8.28, 18.82], [-6.21, 8.28, 18.82], [-4.14, 4.14, 20.42], [-4.14, 8.28, 20.42], [-4.14, 10.35, 22.02], [-4.14, 6.21, 22.02], [-2.07, 6.21, 23.36], [-6.21, 6.21, 23.36], [-2.08, 8.28, 24.64], [-6.22, 8.28, 24.7], [-0.02, 8.2, 26.19], [-4.13, 8.32, 26.24], [-4.08, 10.29, 27.97], [-3.88, 6.15, 27.66], [-5.94, 6.14, 28.8], [-6.21, 10.35, 6.95], [-6.21, 12.65, 6.93], [-10.35, 12.18, 6.93], [-4.14, 12.42, 8.61], [-8.28, 12.42, 8.61], [-8.28, 14.49, 10.23], [-8.28, 10.35, 10.23], [-6.21, 10.35, 11.57], [-10.35, 10.35, 11.57], [-6.21, 12.42, 12.92], [-10.35, 12.42, 12.92], [-8.28, 8.28, 14.52], [-8.28, 12.42, 14.52], [-8.28, 14.49, 16.12], [-8.28, 10.35, 16.12], [-6.21, 10.35, 17.47], [-10.35, 10.35, 17.47], [-6.21, 12.42, 18.82], [-10.35, 12.42, 18.82], [-8.28, 8.28, 20.42], [-8.28, 12.42, 20.42], [-8.28, 14.49, 22.02], [-8.28, 10.35, 22.02], [-6.21, 10.35, 23.36], [-10.35, 10.35, 23.36], [-6.18, 12.42, 24.72], [-10.4, 12.43, 24.76], [-4.12, 12.38, 26.34], [-8.27, 12.41, 26.28], [-8.35, 14.4, 28.02], [-8.04, 10.34, 27.88], [-10.24, 10.45, 28.86], [2.13, 4.41, 49.09], [-12.31, 12.33, 48.62], [-10.73, 13.91, 48.63], [-0.65, 1.64, 47.47], [0.93, 3.21, 47.35], [-9.1, 15.54, 46.76], [-11.16, 13.48, 45.85], [2.98, 5.26, 45.4], [1.38, 3.66, 45.14], [-8.6, 16.04, 44.19], [-10.19, 14.45, 43.91], [-0.2, 2.08, 43.49], [1.88, 4.15, 42.48], [-12.26, 12.38, 42.05], [-10.67, 13.97, 41.77], [-0.68, 1.6, 40.79], [0.91, 3.19, 40.51], [-9.08, 15.56, 40.09], [-11.15, 13.49, 39.08], [2.98, 5.26, 38.66], [1.38, 3.67, 38.37], [-8.6, 16.04, 37.4], [-10.19, 14.45, 37.12], [-0.2, 2.08, 36.69], [1.88, 4.15, 35.68], [-12.26, 12.38, 35.26], [-10.68, 13.98, 34.99], [-0.68, 1.62, 34.05], [0.9, 3.16, 33.66], [-9.08, 15.53, 33.35], [-11.05, 13.36, 32.43], [3.07, 5.16, 31.99], [1.51, 3.77, 31.6], [-8.61, 16.0, 30.72], [-10.28, 14.4, 30.35], [0.08, 2.38, 30.96], [-0.36, 6.89, 49.09], [-2.37, 2.39, 48.62], [-0.8, 3.97, 48.63], [-3.13, 4.12, 47.47], [-1.56, 5.69, 47.35], [0.84, 5.6, 46.76], [-1.23, 3.54, 45.85], [0.5, 7.75, 45.4], [-1.11, 6.15, 45.14], [1.34, 6.1, 44.19], [-0.26, 4.52, 43.91], [-2.68, 4.57, 43.49], [-0.61, 6.64, 42.48], [-2.32, 2.44, 42.05], [-0.73, 4.03, 41.77], [-3.17, 4.09, 40.79], [-1.57, 5.67, 40.51], [0.85, 5.62, 40.09], [-1.22, 3.56, 39.08], [0.49, 7.74, 38.66], [-1.1, 6.16, 38.37], [1.34, 6.1, 37.4], [-0.26, 4.52, 37.12], [-2.68, 4.57, 36.69], [-0.61, 6.64, 35.68], [-2.32, 2.44, 35.26], [-0.72, 4.06, 34.96], [-3.19, 4.1, 33.97], [-1.57, 5.68, 33.67], [0.85, 5.69, 33.22], [-1.3, 3.75, 32.38], [0.58, 7.7, 31.83], [-1.05, 6.23, 31.4], [1.59, 5.93, 30.48], [-0.16, 4.39, 30.37], [-2.34, 4.0, 29.79], [-2.84, 9.38, 49.09], [-4.86, 4.88, 48.62], [-3.28, 6.46, 48.63], [-5.62, 6.6, 47.47], [-4.04, 8.18, 47.35], [-1.65, 8.09, 46.76], [-3.71, 6.02, 45.85], [-1.99, 10.23, 45.4], [-3.59, 8.63, 45.14], [-1.15, 8.59, 44.19], [-2.74, 7.0, 43.91], [-5.16, 7.05, 43.49], [-3.09, 9.12, 42.48], [-4.81, 4.93, 42.05], [-3.22, 6.52, 41.77], [-5.65, 6.57, 40.79], [-4.06, 8.16, 40.51], [-1.63, 8.11, 40.09], [-3.7, 6.04, 39.08], [-1.99, 10.23, 38.66], [-3.58, 8.64, 38.37], [-1.15, 8.59, 37.4], [-2.74, 7.0, 37.12], [-5.16, 7.05, 36.69], [-3.09, 9.12, 35.68], [-4.81, 4.93, 35.26], [-3.21, 6.52, 34.93], [-5.62, 6.54, 34.02], [-4.1, 8.16, 33.73], [-1.61, 8.1, 33.2], [-3.72, 5.87, 31.98], [-2.09, 10.23, 31.94], [-3.6, 8.52, 31.51], [-1.61, 9.01, 30.0], [-2.7, 6.99, 30.07], [-5.55, 7.24, 30.05], [-5.33, 11.86, 49.09], [-7.34, 7.36, 48.62], [-5.77, 8.94, 48.63], [-8.1, 9.09, 47.47], [-6.53, 10.66, 47.35], [-4.13, 10.57, 46.76], [-6.2, 8.51, 45.85], [-4.47, 12.72, 45.4], [-6.07, 11.12, 45.14], [-3.63, 11.07, 44.19], [-5.22, 9.48, 43.91], [-7.65, 9.53, 43.49], [-5.58, 11.6, 42.48], [-7.29, 7.41, 42.05], [-5.7, 9.0, 41.77], [-8.14, 9.05, 40.79], [-6.54, 10.64, 40.51], [-4.12, 10.59, 40.09], [-6.19, 8.52, 39.08], [-4.47, 12.71, 38.66], [-6.07, 11.12, 38.37], [-3.63, 11.07, 37.4], [-5.22, 9.48, 37.12], [-7.65, 9.53, 36.69], [-5.58, 11.6, 35.68], [-7.29, 7.41, 35.26], [-5.71, 9.0, 35.0], [-8.14, 9.05, 34.05], [-6.57, 10.63, 33.72], [-4.12, 10.53, 33.37], [-6.13, 8.47, 32.49], [-4.5, 12.72, 31.94], [-6.08, 11.29, 31.62], [-3.75, 11.01, 30.88], [-5.37, 9.52, 30.44], [-7.47, 9.76, 30.69], [-7.81, 14.34, 49.09], [-9.83, 9.85, 48.62], [-8.25, 11.42, 48.63], [-10.58, 11.57, 47.47], [-9.01, 13.15, 47.35], [-6.62, 13.06, 46.76], [-8.68, 10.99, 45.85], [-6.96, 15.2, 45.4], [-8.56, 13.6, 45.14], [-6.11, 13.55, 44.19], [-7.71, 11.97, 43.91], [-10.13, 12.02, 43.49], [-8.06, 14.09, 42.48], [-9.78, 9.9, 42.05], [-8.18, 11.48, 41.77], [-10.62, 11.54, 40.79], [-9.03, 13.12, 40.51], [-6.6, 13.08, 40.09], [-8.67, 11.01, 39.08], [-6.96, 15.2, 38.66], [-8.55, 13.61, 38.37], [-6.11, 13.55, 37.4], [-7.71, 11.97, 37.12], [-10.13, 12.02, 36.69], [-8.06, 14.09, 35.68], [-9.78, 9.9, 35.26], [-8.18, 11.48, 34.99], [-10.64, 11.51, 34.07], [-9.06, 13.09, 33.74], [-6.62, 13.11, 33.3], [-8.79, 11.05, 32.39], [-7.02, 15.15, 31.95], [-8.56, 13.55, 31.55], [-6.13, 13.59, 30.31], [-7.79, 11.87, 30.35], [-10.12, 11.82, 29.94]], "largest_force_eV_per_A": 0.061}, "notes_on_the_results": {"warnings": ["AlInAs₂'s bare levels, and so the dipole, are those of its partly filled plane, and may be far from a real surface's. So may the line-up, where the crystals hardly bond.", "Alone, the slab of AlInAs₂ has rearranged, moving an atom of Al by 1.3 Å. Its bare levels are that slab's, and the work is measured against it.", "Another arrangement ties with the reported one, so its values could have come first.", "The comparison with measurements was made on an earlier build than this pair's runs, and wasn't repeated on theirs.", "The comparison with measurements had no search of the whole zone, and took every spin–orbit shift from r²SCAN, so it doesn't test how the edges of CaH₂ are found here."]}, "run_times": ["structure search with the learned potential PET-MAD and D3 (276 atoms): 696 s on 16 vCPUs (AMD EPYC).", "r²SCAN+rVV10 potentials and edges of a bulk crystal in our DFT code, 2 runs (4 to 12 atoms): 4 s each on 16 vCPUs (AMD EPYC).", "HSE06 band edges of a bulk crystal in our DFT code, 2 runs (4 to 12 atoms): 5 to 7 s each on 16 vCPUs (AMD EPYC).", "r²SCAN+rVV10 relaxation of a slab in our DFT code, 3 runs (96 to 276 atoms): 206 to 1,645 s each on 16 vCPUs (AMD EPYC, Intel Xeon).", "r²SCAN+rVV10 single point of a slab in our DFT code, 3 runs (96 to 276 atoms): 80 to 500 s each on 16 vCPUs (AMD EPYC).", "structure search with the learned potential PET-MAD and D3 (276 atoms): 818 s on 16 vCPUs (AMD EPYC).", "r²SCAN+rVV10 single point of a slab in our DFT code, 2 runs (276 atoms): 277 to 335 s each on 16 vCPUs (AMD EPYC).", "r²SCAN+rVV10 single point of a slab in our DFT code, 3 runs (96 to 180 atoms): 110 to 184 s each on 8 vCPUs (AMD EPYC).", "potentials and band edges of a bulk crystal in our DFT code, in r²SCAN+rVV10, 2 runs (4 to 12 atoms): 6 to 14 s each on 16 vCPUs (Intel Xeon).", "r²SCAN+rVV10 relaxation of a slab in our DFT code (276 atoms): 399 s on 32 vCPUs (Intel Xeon).", "r²SCAN+rVV10 relaxation of a slab in our DFT code (96 atoms): 97 s on 16 vCPUs (AMD EPYC).", "energies of bare slabs, with their faces cut and relaxed, in the learned potential PET-MAD with D3 (96 atoms): 34 s on 4 vCPUs (AMD EPYC).", "HSE06 band edges of AlInAs₂, at listed points and over the zone, in our DFT code (4 atoms): 10 s on 16 vCPUs (AMD EPYC).", "HSE06 band edges of CaH₂, at listed points and over the zone, in our DFT code (12 atoms): 12 s on 16 vCPUs (AMD EPYC)."]}